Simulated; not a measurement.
{"formula": "NaCmCl4", "space_group": "P-1", "property": "orbital make-up of the electronic states", "method": {"name": "r²SCAN+rVV10, with Löwdin's projections of the states", "program": "our DFT code", "known_error": "In our tests on 61 crystals, our DFT code and VASP agreed within 0.05 eV on a centre and 1 point on a share nine times in ten, but another choice of orbitals often changes a share by 10 to 60% of itself, and typically moves a centre by 0.1 eV, or by 0.3 for an early metal's d and 0.7 for a metal's p."}, "notes": ["Our DFT code projects the states on free atoms' orbitals, made orthogonal by Löwdin's method, and our own script averages over energy, so counts and shares are approximate.", "A shell's centre is the mean energy of the middle 80% of its filled states, over all its element's atoms, and its marks are the means around their 10% and 90% points. Its count includes its share of the bonds, so a formally empty shell has one too.", "Energies are from the valence-band top, and states are counted down to −12 eV, or −17 for Cm 6d and Cl 3p. A shell may have gaps between its marks, so its centre is a mean and needn't be a level. Weight in a distant band can pull a mark far out, and the centre too.", "In reality the 5f states of Cm are much changed by spin–orbit coupling and by correlation, which are left out, so their figures are only a rough guide.", "The shares of the highest filled and the lowest empty state are means over any states that are degenerate with them. Those within 0.3 eV can differ, since a flatter band nearby can outweigh that state.", "The rest of the states lies in shells that aren't named, such as most elements' outer s, or in no orbital, as between the atoms. Most metals' empty p shells aren't projected on, so their neighbours' counts and shares take in part of that weight.", "The d shell of Cm is wide enough to take in part of the neighbours' states, so its weight in the filled states can be too high.", "The remaining notes are on the crystal's structure and ground state.", "Nearly all the compounds of Cm from which the hull is built are copies of like elements' compounds, so a missing competing phase is likelier than usual.", "The gap of a halide in r²SCAN+rVV10 is typically 25 to 35% too narrow, by our tests.", "With spin–orbit coupling a gap in r²SCAN+rVV10 is usually too narrow, so it needn't be nearer the real one than the gap without.", "r²SCAN+rVV10 can choose the wrong magnetic order, or give one to a crystal that really has none."], "structure": {"cell": {"a": 6.562, "b": 6.73, "c": 6.97, "alpha": 89.91, "beta": 88.68, "gamma": 80.56}, "sites": [["Na", "2i", 0.2235, 0.1895, 0.0436], ["Cm", "2i", 0.2118, 0.7026, 0.4423], ["Cl", "2i", 0.0603, 0.4963, 0.7534], ["Cl", "2i", 0.0833, 0.9947, 0.7215], ["Cl", "2i", 0.4011, 0.7844, 0.1209], ["Cl", "2i", 0.4176, 0.3012, 0.3845]], "relaxed_in": "r²SCAN+rVV10", "starting_structure": "a guess, made by putting other elements into another crystal's structure, with its cell estimated from like compounds, by learned potentials and a fit to DFT's volumes"}, "values": {"filled_shells": {"Cm 6d": {"electrons_per_atom": 1.7, "centre_eV": null, "lower_mark_eV": null, "upper_mark_eV": -1.0}, "Cm 5f": {"electrons_per_atom": 7.1, "centre_eV": -1.24, "lower_mark_eV": -2.0, "upper_mark_eV": -0.4}, "Cl 3p": {"electrons_per_atom": 5.5, "centre_eV": -1.51, "lower_mark_eV": -2.8, "upper_mark_eV": -0.4}}, "shares_within_0.3_eV_of_the_valence_band_top_percent": {"Cl 3p": 77, "Cm 5f": 21, "Cm 6d": 1, "the rest": 1}, "shares_within_0.3_eV_of_the_conduction_band_bottom_percent": {"Cm 5f": 96, "Cl 3p": 2, "Cm 6d": 1, "the rest": 1}, "shares_of_the_highest_filled_state_percent": {"Cl 3p": 73, "Cm 5f": 25, "Cm 6d": 1, "the rest": 1}, "shares_of_the_lowest_empty_state_percent": {"Cm 5f": 94, "Cm 6d": 4, "Cl 3p": 1, "the rest": 2}}, "ground_state": {"method": "r²SCAN+rVV10", "program": "our DFT code", "energy_above_hull_meV_per_atom": 23, "magnetic_order": "antiferromagnetic"}, "notes_on_the_results": {"notes": ["Part of Cm 6d lies far down, among the s bands, which pull its lower mark down to −13.7 eV, and can pull its centre too, which comes out at −4.19 eV, so neither is given as a value."]}, "run_times": {"this_property": ["Our DFT code, r²SCAN+rVV10 single point with density of states (12 atoms, 4×4×4 k-mesh, 648-point k-mesh for the density of states, spin-polarised): 4.4 min on 16 vCPUs (Intel Xeon)."]}}